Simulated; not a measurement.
{"formula": "V12Sn3Bi", "space_group": "Pmmm", "property": "orbital make-up of the electronic states", "method": {"name": "r²SCAN, with Löwdin's projections of the states", "program": "our DFT code", "known_error": "In our tests on 61 crystals, our DFT code and VASP agreed within 0.05 eV on a centre and 1 point on a share nine times in ten, but another choice of orbitals often changes a share by 10 to 60% of itself, and typically moves a centre by 0.1 eV, or by 0.3 for an early metal's d and 0.7 for a metal's p."}, "notes": ["Our DFT code projects the states on free atoms' orbitals, made orthogonal by Löwdin's method, and our own script averages over energy, so counts and shares are approximate.", "A shell's centre is the mean energy of the middle 80% of its filled states, over all its element's atoms, and its marks are the means around their 10% and 90% points. Its count includes its share of the bonds, so a formally empty shell has one too.", "Energies are from the Fermi level, and states are counted down to −17 eV. A shell may have gaps between its marks, so its centre is a mean and needn't be a level. Weight in a distant band can pull a mark far out, and the centre too.", "Densities of states are of both spins, and are converged to about 5%, except beside narrow peaks and in dips. Those at the Fermi level are averaged over about 0.1 eV, so beside a steep edge they take in its tail.", "The rest of the states lies in shells that aren't named, such as most elements' outer s, or in no orbital, as between the atoms. Most metals' empty p shells aren't projected on, so their neighbours' counts and shares take in part of that weight.", "These states are calculated without spin–orbit coupling, which would split Bi 6p and Sn 5p."], "caution": "The crystal's structure or ground state is in some doubt; see the notes after the results.", "values": {"filled_shells": {"V 3d": {"electrons_per_atom": 4.0, "centre_eV": -1.42, "lower_mark_eV": -3.5, "upper_mark_eV": -0.3}, "Sn 5s": {"electrons_per_atom": 1.3, "centre_eV": -8.58, "lower_mark_eV": -9.4, "upper_mark_eV": -6.0}, "Sn 5p": {"electrons_per_atom": 3.2, "centre_eV": -3.41, "lower_mark_eV": -5.2, "upper_mark_eV": -1.5}, "Bi 6s": {"electrons_per_atom": 1.6, "centre_eV": -12.44, "lower_mark_eV": -12.7, "upper_mark_eV": -9.9}, "Bi 6p": {"electrons_per_atom": 3.7, "centre_eV": -4.29, "lower_mark_eV": -5.6, "upper_mark_eV": -2.0}}, "states_at_the_fermi_level_per_eV_per_atom": 0.83, "mean_states_per_eV_per_atom_in_ranges_from_the_fermi_level": {"−1.5 to 0 eV": 1.25, "−0.3 to 0 eV": 1.13, "0 to 0.3 eV": 0.7, "0 to 1.5 eV": 0.81}, "shares_at_the_fermi_level_percent": {"V 3d": 91, "Sn 5p": 2, "the rest": 6}, "states_at_the_fermi_level_per_eV_per_atom_of_its_element": {"V 3d": 1.0, "Sn 5s": 0.009, "Sn 5p": 0.097, "Bi 6s": 0.006, "Bi 6p": 0.066}}, "structure": {"cell": {"a": 4.988, "b": 4.991, "c": 9.896}, "sites": [["V", "2m", 0, 0.2561, 0], ["V", "2n", 0, 0.2438, 0.5], ["V", "2s", 0.5, 0, 0.1254], ["V", "2s", 0.5, 0, 0.3701], ["V", "4x", 0.2396, 0.5, 0.2465], ["Sn", "1f", 0.5, 0.5, 0], ["Sn", "2q", 0, 0, 0.2496], ["Bi", "1h", 0.5, 0.5, 0.5]], "relaxed_in": "r²SCAN", "starting_structure": "a guess, made by putting other elements into a structure that a learned potential had relaxed, and scaling its cell"}, "ground_state": {"method": "r²SCAN", "program": "our DFT code", "energy_above_hull_meV_per_atom": 55, "magnetic_order": "antiferromagnetic"}, "notes_on_the_results": {"notes": ["Within 1.5 eV of the Fermi level the density of states, per eV and atom and averaged over about 0.1 eV, is highest (1.50) at −1.25 eV. It stays above half of that from −2.08 to +0.18 eV, which reaches beyond those 1.5 eV. Within 1.5 eV of the Fermi level it is lowest (0.47) at +0.35 eV.", "The remaining notes are on the crystal's structure and ground state.", "DFT often gives a metal weak moments that the real one lacks, so this one's may not be real.", "In its magnetic order, a distortion strains the crystal by up to 0.8% and shifts atoms by up to 0.09 Å, which is averaged out in the structure that is given."]}, "run_times": {"this_property": ["Our DFT code, r²SCAN single point with density of states (16 atoms, 196 k-points, 1,183-point k-mesh for the density of states, spin-polarised): 9.3 min on 16 vCPUs (Intel Xeon)."]}}